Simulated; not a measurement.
{"reaction": "RuF5 + Zn(C2H5)2 → Ru(C2H5)F4 + Zn(C2H5)F", "what": "Exchange of ligands in the gas: F on Ru changes places with C2H5 on the Zn of Zn(C2H5)2.", "about": "One reaction of two uncharged molecules in the gas. The first is a precursor for atomic layer or chemical vapour deposition, a fragment of one or the product of its earlier exchanges, and the other a co-reactant, etchant, by-product or radical that it may meet. Such reactions run where doses overlap, and are only analogues of those on a surface. The reaction was listed by rule, so the same pair may react faster in another way, and its molecules may never have been made. Each is taken as a monomer, though some, such as BH3 and many of Al's, dimerise. Formulas show which atoms are joined, and no multiple bonds.", "method": {"program": "PySCF 2.15.1, in Gaussian basis sets with density fitting. Elements beyond Kr have scalar-relativistic core potentials, and lighter ones no relativity.", "search": "The learned potential OrbMol-v2 searched each molecule's shapes, conformers and spins. It sought the path from random guesses with the bonds half made, and by drawing the free molecules together, and followed each saddle down on both sides. Isomers of one complex are taken to interconvert freely.", "structures": "The lowest few forms of each molecule and the lowest path's saddles were relaxed in ωB97X-D3(BJ), in def2-TZVP with def2-SVP on C and H. So were that path's intermediates, and the reactants' complex and the deepest one where the potential binds them by over 34 kJ/mol, in one whole spin. That functional also gave the harmonic vibrations (by finite differences), the dipoles, the Mayer bond orders and the Hirshfeld charges, whose free atoms are spherical, spin-restricted Hartree–Fock ones. A structure that is marked as repeated is ωB97X-V's instead, as are its vibrations.", "energies": "Single points on those structures in def2-TZVPD, with no counterpoise correction. ωB97M-V is the main method, and each molecule has the spin that is lowest in it. Open shells are unrestricted, and so is a singlet saddle, pair's complex or molecule with a partly filled d shell, where ωB97X-D3(BJ) finds that lower. Those states were tested for stability only in that functional, from which the others start. The d⁰ molecules of Cr, Ru and Os were tested too, unless a doubt says otherwise, but are taken as open shells only where all four functionals prefer that by 8 kJ/mol or more, since exact exchange favours it. Other singlet molecules are restricted and untested. r²SCAN has no exact exchange, and usually puts barriers too low. Spin–orbit coupling is left out, but for the levels of free O, OH and halogen atoms, which are from separate first-order PBE0 runs in our DFT code.", "CCSD(T)": "On restricted Hartree–Fock orbitals with a frozen core, in def2-TZVPP, plus MP2's change on going to def2-QZVPP. It isn't extrapolated to a complete basis. Transition metals' outer s and p shells, and the d shells of Ga to Br and In to I, are correlated in these valence bases with no counterpoise correction, which overbinds their saddles and complexes (by up to 26 kJ/mol, or 39%, in a few tests in MP2).", "thermal_terms": "Ideal gases at 1 bar, of rigid rotors with unscaled harmonic vibrations, each in one conformer. The entropy of modes under about 100 cm⁻¹ is damped by Grimme's formula. All the methods share these terms.", "rates": "Transition-state theory from the free reactants over each saddle, with Eckart's tunnelling. That is in series with their meeting, as hard spheres 5 Å across, and with the products' parting, by detailed balance with such a meeting (or for a single product, with its falling apart at kT/h). They're forward rates, in the limit of high pressure, with any complex in a steady state. An error of 10 kJ/mol changes one eightfold at 300 °C. The shared entropies' error can be tenfold too, and isn't in the spread."}, "known_errors": ["Against measurements on small molecules, ωB97M-V missed three of our five marks. Its reaction enthalpies are off by 7 kJ/mol on average (8%) in 27 cases with no transition metal, which passed, and by 20 (24%) in 14 with one, which missed. Its 16 rates of abstraction are off threefold on average, which passed. Its 12 other rates are off twentyfold, and their changes between like cases by 106%, which missed. The worst are its only two of transition metals: Ti(NMe2)4 with NH3 is ten million times too slow, for no known reason, and Fe(CO)4 with H2, which changes spin, 20,000 times too fast. Its 20 activation energies are off by 7 kJ/mol (42%), which missed. In that order CCSD(T), which lacks that Ti case, is off by 6%, 16%, elevenfold, eightfold and 21%. Four more cases have no calculated rate. Nearly all the rates are of silanes and germanes, and none is of Mo, W, Ru, Rh or Ir, nor of an exchange between centres, a silylation, an addition to an oxo or a transfer of O.", "In 47 random cases with a rate, most of them small, a separate search from other random starts gave one over ten times higher in 1 (2%), by 300,000 times, and over ten times lower in 2.", "DFT refines only the potential's lowest saddle for a stage, unless that fails. "], "molecules": {"RuF5": {"spin": "quartet", "reacting_bonds": ["Ru–F 1.83 Å, order 0.89"], "charges_e": ["Ru +1.02"], "dipole_D": 0.68, "symmetry_number": 4}, "Zn(C2H5)2": {"spin": "singlet", "reacting_bonds": ["Zn–C 1.96 Å, order 0.97"], "charges_e": ["Zn +0.48"], "dipole_D": 0.13, "symmetry_number": 2}, "Ru(C2H5)F4": {"spin": "quartet", "reacting_bonds": ["Ru–C 2.05 Å, order 0.97"], "charges_e": ["Ru +0.87"], "dipole_D": 3.4, "symmetry_number": 1}, "Zn(C2H5)F": {"spin": "singlet", "reacting_bonds": ["Zn–F 1.76 Å, order 0.79"], "charges_e": ["Zn +0.56"], "dipole_D": 2.9, "symmetry_number": 1}}, "reaction_enthalpy_at_298_K_kJ_mol": {"ωB97M-V": -248.1, "PW6B95-D3(BJ)": -245.9, "PBE0-D3(BJ)": -237.6, "r²SCAN-D4": -221.3, "CCSD(T)": -256.9, "range": "35.6 kJ/mol, 15% of their mean size", "signs": "agree"}, "of_which_zero_point_kJ_mol": 2.3, "reaction_entropy_at_298_K_J_mol_K": 10.4, "ωB97M-V_reaction_free_energy_at_1_bar_kJ_mol": {"100 °C": -252.2, "200 °C": -253.5, "300 °C": -254.8, "400 °C": -256.2}, "paths": [{"whole_spin": "quartet", "tries": 88, "path": "The lowest found. A lower one may exist.", "stages": [{"no_barrier": "On the potential the free reactants can fall together into the products' complex with no barrier. ωB97X-D3(BJ) single points at 18 places on that approach, from +14 to -338 kJ/mol over those molecules in their lowest spins, show none over 4 kJ/mol, though one between two of them wouldn't show, and that functional and basis tend to bind more than ωB97M-V does."}], "lowest_complexes_found": [{"what": "the reactants' complex", "enthalpy_over_the_free_reactants_at_298_K_kJ_mol": {"ωB97M-V": -201.2, "PW6B95-D3(BJ)": -190.9, "PBE0-D3(BJ)": -181.3, "r²SCAN-D4": -173.5, "range": "27.7 kJ/mol, 15% of their mean size", "signs": "agree"}, "entropy_at_298_K_J_mol_K": -148.2, "parting": ["Ru–F 2.12 Å, order 0.42", "Zn–C 2.34 Å, order 0.37"], "forming": ["Ru–C 4.05 Å, order 0.00", "Zn–F 1.97 Å, order 0.34"], "other_bonds_between_the_two": ["F–Zn 2.14 Å, order 0.19"], "charge_on_the_first_reactants_atoms_e": -0.42, "spin_on_them": 3.97}]}], "rates": {"no_saddle": "The methods enter only by the reaction's free energy, so their agreement says nothing of the rate's error.", "°C": [100, 200, 300, 400], "log10_rate_constant_cm3_per_molecule_and_s": {"hard spheres": [-9.6, -9.5, -9.5, -9.5]}, "ωB97M-V_log10_chance_per_collision": [0.0, 0.0, 0.0, 0.0], "ωB97M-V_limited_at_300_°C_by": "the reactants' meeting, so this is only a ceiling, and the need to line up can make the real rate far lower"}, "doubts": ["Some of these results are doubtful; see the notes after them."], "notes_on_the_results": {"doubts": ["A complex mixes spins (⟨S²⟩ is 4.77 in ωB97M-V, for 3.75), so one determinant describes it poorly, and nothing was projected out."]}, "run_times": ["search over shapes, conformers and spins, with the learned potential OrbMol-v2, 4 runs (6 to 15 atoms): 17 to 72 s each on 4 vCPUs (AMD EPYC).", "ωB97X-D3(BJ) relaxations and vibrations, and single points in four functionals, in PySCF (6 atoms): 4,537 s on 16 vCPUs (AMD EPYC).", "ωB97X-D3(BJ) relaxations and vibrations, and single points in four functionals, in PySCF, 2 runs (12 to 15 atoms): 303 to 3,263 s each on 8 vCPUs (AMD EPYC, Intel Xeon).", "ωB97X-D3(BJ) relaxations and vibrations, and single points in four functionals, in PySCF (9 atoms): 162 s on 4 vCPUs (AMD EPYC).", "search for a reaction's path, with the learned potential OrbMol-v2 (21 atoms): 762 s on 16 vCPUs (AMD EPYC).", "ωB97X-D3(BJ) single points along a path, in PySCF (21 atoms): 3,426 s on 16 vCPUs (AMD EPYC).", "ωB97X-D3(BJ) relaxation of a complex, its vibrations, and single points in four functionals, in PySCF, 2 runs (21 atoms): 3,803 to 4,535 s each on 16 vCPUs (AMD EPYC, Intel Xeon).", "ωB97X-V relaxation of a complex, its vibrations, and single points in four functionals, in PySCF (21 atoms): 6,074 s on 32 vCPUs (AMD EPYC).", "CCSD(T) in a triple-zeta basis, and MP2 in that and a quadruple-zeta one, in PySCF, 2 runs (6 to 15 atoms): 1,568 to 1,750 s each on 16 vCPUs (AMD EPYC).", "CCSD(T) in a triple-zeta basis, and MP2 in that and a quadruple-zeta one, in PySCF (12 atoms): 7,401 s on 32 vCPUs (AMD EPYC).", "CCSD(T) in a triple-zeta basis, and MP2 in that and a quadruple-zeta one, in PySCF (9 atoms): 430 s on 8 vCPUs (AMD EPYC)."]}